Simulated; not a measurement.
{"formula": "AuTeBr7", "space_group": "P-1", "property": "orbital make-up of the electronic states", "method": {"name": "r²SCAN+rVV10, with Löwdin's projections of the states", "program": "our DFT code", "known_error": "In our tests on 61 crystals, our DFT code and VASP agreed within 0.05 eV on a centre and 1 point on a share nine times in ten, but another choice of orbitals often changes a share by 10 to 60% of itself, and typically moves a centre by 0.1 eV, or by 0.3 for an early metal's d and 0.7 for a metal's p."}, "notes": ["Our DFT code projects the states on free atoms' orbitals, made orthogonal by Löwdin's method, and our own script averages over energy, so counts and shares are approximate.", "A shell's centre is the mean energy of the middle 80% of its filled states, over all its element's atoms, and its marks are the means around their 10% and 90% points. Its count includes its share of the bonds, so a formally empty shell has one too.", "Energies are from the valence-band top, and states are counted down to −12 eV, or −17 for Te 5s, Te 5p and Br 4p. A shell may have gaps between its marks, so its centre is a mean and needn't be a level. Weight in a distant band can pull a mark far out, and the centre too.", "The shares of the highest filled and the lowest empty state are means over any states that are degenerate with them. Those within 0.3 eV can differ, since a flatter band nearby can outweigh that state.", "The rest of the states lies in shells that aren't named, such as most elements' outer s, or in no orbital, as between the atoms. Most metals' empty p shells aren't projected on, so their neighbours' counts and shares take in part of that weight.", "These states are calculated without spin–orbit coupling, which would split Au 5d, Br 4p and Te 5p."], "caution": "The crystal's structure or ground state is in some doubt; see the notes after the results.", "values": {"filled_shells": {"Au 5d": {"electrons_per_atom": 9.2, "centre_eV": -3.9, "lower_mark_eV": -5.4, "upper_mark_eV": -1.6}, "Te 5s": {"electrons_per_atom": 1.9, "centre_eV": -11.2, "lower_mark_eV": -15.6, "upper_mark_eV": -3.3}, "Te 5p": {"electrons_per_atom": 2.9, "centre_eV": null, "lower_mark_eV": null, "upper_mark_eV": -2.9}, "Br 4p": {"electrons_per_atom": 5.3, "centre_eV": -1.76, "lower_mark_eV": -4.6, "upper_mark_eV": -0.4}}, "shares_within_0.3_eV_of_the_valence_band_top_percent": {"Br 4p": 93, "Au 5d": 4, "Te 5s": 2, "Te 5p": 1, "the rest": 1}, "shares_within_0.3_eV_of_the_conduction_band_bottom_percent": {"Br 4p": 68, "Au 5d": 27, "Te 5p": 2, "the rest": 4}, "shares_of_the_highest_filled_state_percent": {"Br 4p": 91, "Au 5d": 4, "Te 5s": 3, "Te 5p": 1, "the rest": 1}, "shares_of_the_lowest_empty_state_percent": {"Br 4p": 66, "Au 5d": 28, "Te 5p": 2, "the rest": 4}}, "structure": {"cell": {"a": 7.891, "b": 9.153, "c": 8.917, "alpha": 80.7, "beta": 81.21, "gamma": 74.49}, "sites": [["Au", "2i", 0.114, 0.2995, 0.4306], ["Te", "2i", 0.2425, 0.7483, 0.1995], ["Br", "2i", 0.1415, 0.1232, 0.6687], ["Br", "2i", 0.0906, 0.468, 0.1867], ["Br", "2i", 0.1694, 0.8055, 0.9255], ["Br", "2i", 0.2102, 0.6654, 0.5447], ["Br", "2i", 0.3051, 0.0007, 0.2133], ["Br", "2i", 0.4338, 0.2601, 0.3976], ["Br", "2i", 0.4351, 0.3807, 0.8558]], "relaxed_in": "r²SCAN+rVV10", "starting_structure": "a guess, made by putting other elements into another crystal's structure, and relaxing or resizing it with learned potentials"}, "ground_state": {"method": "r²SCAN+rVV10", "program": "our DFT code", "energy_above_hull_meV_per_atom": 12, "magnetic_order": "none"}, "notes_on_the_results": {"notes": ["Part of Te 5p lies far down, among the s bands, which pull its lower mark down to −11.8 eV, and can pull its centre too, which comes out at −4.85 eV, so neither is given as a value.", "The remaining notes are on the crystal's structure and ground state.", "The crystal's relaxation moved far from the starting structure.", "In our tests on crystals of molecules, so narrow a gap in r²SCAN+rVV10 was typically 25 to 40% narrower than HSE06's."]}, "run_times": {"this_property": ["Our DFT code, r²SCAN+rVV10 single point with density of states (18 atoms, 36 k-points, 392-point k-mesh for the density of states): 1.9 min on 16 vCPUs (Intel Xeon)."]}}